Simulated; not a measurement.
{"material": "Pm-3m RuAl(111) on Pnma CuSbS₂(001)", "family": "metals on semiconductors and insulators", "design": {"substrate": "CuSbS2", "film": "RuAl", "fit": 1}, "method": "One abrupt interface between two stoichiometric slabs in vacuum, at 0 K, with the film strained to the substrate. Indices are on the axes of each space group's standard setting. Each crystal was relaxed beforehand in r²SCAN+rVV10 in VASP. The learned potential PET-MAD ranked its faces and endings, and with D3 chose the arrangement, and but for magnetic metals and some other magnets set the film's thinning and inner displacements and each slab's far face, which DFT holds as they are. r²SCAN+rVV10 in our DFT code (PAW, 480 eV, dipole correction) relaxed up to 6 Å on each side of the interface, and the same atoms of each slab alone, for up to three pairs of endings. The values are those of the pair with the highest work of separation less the cost of its two cuts, which is the potential's less what the bare slabs gain in DFT. Band edges are those of the unstrained bulk crystals in HSE06, plus any spin–orbit shift from r²SCAN in VASP, lined up by the atoms' potentials in each slab's middle, and followed to the interface along any field there.", "check_against_measurements": {"summary": "The barriers were compared with published measurements on 249 pairs, whatever face was measured and with a pair's two barriers related by its measured gap, and were 0.45 eV off for electrons and 0.53 for holes (root mean square), with the largest misses on wide gaps. Their differences between two substrates under one metal beat predicting none, though for electrons only narrowly without the gaps of over 5 eV, but those between two metals on one substrate didn't: they were 0.44 eV off against 0.38, though 70% of those measured at 0.2 eV or more had the right sign. The works were compared with those of 62 pairs, mostly from liquid drops on ceramics or glass and then raised by 28% (the median by which the solid metals' calculated surface energies exceed their liquids' measured surface tensions), and were 0.76 J/m² too high on average, most of all on nitrides, SiC and diamond, and their differences were worse than predicting none (1.04 against 0.54 J/m²). The dipole is unchecked. Where two metals' barriers were calculated to differ by 0.65 eV or more, the measured difference was typically a third of that, so a ranking of metals is the calculation's, and may not hold in real contacts. The 25 electron barriers that were calculated at 0.6 eV or less, with 1.5 eV or more for holes, were 0.5 eV too low on average. About a fifth of the library was added after this comparison: most of its magnets, ordered alloys and semimetals, every crystal of over 24 atoms, and those with Pr, Nd or a noble gas. Eleven electron barriers with those metals, seven of them Cr's, were then 0.77 eV off, or 0.43 without Cr on BN, which was 2.2 eV too low. Three more were stopped unfinished.", "properties": {"electron barrier": {"bar": "missed, with an error in a change of substrate of 0.63 eV, against a bar of 0.40 and 1.31 for predicting no change", "least_change_taken_as_resolved": "0.65 eV"}, "hole barrier": {"bar": "missed, with an error in a change of substrate of 0.80 eV, against a bar of 0.40 and 1.71 for predicting no change", "least_change_taken_as_resolved": "0.8 eV"}}, "failed": {"a barrier's change between two metals on one substrate": "an error of 0.44 eV, against a bar of 0.40 and 0.38 for predicting no change", "work of separation": "an error in a change of 1.04 J/m², against a bar of 0.45 and 0.54 for predicting no change"}}, "known_limit": "Against measurements of liquid metals on crystals with a gap, this method's works of separation did worse than predicting no change. They are those of ideal, clean faces, and can be many times the measured ones, above all on diamond, SiC and nitrides.", "warnings": ["Nothing tests how far the two crystals would react in time, or whether this interface could be grown. Other faces, endings or oxygen contents can give very different values."], "caution": "Some of these results are doubtful; see the notes after them.", "substrate": {"formula": "CuSbS2", "space_group": "Pnma", "lattice_lengths_A": [6.042, 3.769, 14.415], "face": "(001)", "cells_in_the_ending": 1, "outer_planes_before_relaxing": "CuS, S at 1.2 Å, Sb at 1.7 Å", "on_the_relaxed_bare_face": "each element's outermost atom lies at a depth of 0.0 Å for S, 0.6 Å for Cu and 1.6 Å for Sb", "hse06_gap_eV": 1.64, "r2scan_rvv10_gap_without_spin_orbit_coupling_eV": 1.0, "spin_orbit_coupling_included": true, "bare_ionisation_energy_eV": 5.86, "bare_electron_affinity_eV": 4.22}, "film": {"formula": "RuAl", "space_group": "Pm-3m", "lattice_lengths_A": [2.979, 2.979, 2.979], "face": "(111)", "cells_in_the_ending": 1, "outer_planes_before_relaxing": "Ru, Al at 0.9 Å, Ru at 1.7 Å, Al at 2.6 Å", "on_the_relaxed_bare_face": "each element's outermost atom lies at a depth of 0.0 Å for Ru and 0.6 Å for Al", "note": "The lattice lengths are the unstrained crystal's, and the bare levels the strained film's.", "bare_work_function_eV": 4.68}, "fit": "3 cells of RuAl(111) on 2 of CuSbS₂(001), with [11-2] along [1-10], in 45.5 Å² and 106 atoms; the film is strained by +3.3% and −4.4% in the plane and +0.8% along its normal", "values": {"electron_barrier_eV": 0.49, "hole_barrier_eV": 1.15, "work_of_separation_J_per_m2": 2.99, "shortest_distance_across_A": 2.23, "interface_dipole_eV": -0.04}, "standard_errors": {"work_of_separation_J_per_m2": 0.01, "electron_barrier_eV": 0.21, "hole_barrier_eV": 0.21, "interface_dipole_eV": 0.17, "shortest_distance_across_A": 0.03}, "definitions": {"electron_barrier_eV": "The substrate's conduction edge less the Fermi level.", "hole_barrier_eV": "The Fermi level less the substrate's valence edge.", "work_of_separation_J_per_m2": "The energy to part the interface into two relaxed slabs, with the film still strained.", "shortest_distance_across_A": "The shortest distance between an atom of the substrate and one of the film.", "interface_dipole_eV": "How far joining raises the film's levels against the substrate's, from where a common vacuum level puts them.", "standard_errors": "Rough allowances for tied endings, a field in a slab, charge in r²SCAN's bands or a semimetal's gap on the k-mesh. They aren't statistical, and leave out the method's own error."}, "search": ["the learned potential PET-MAD, with D3's dispersion, relaxed 32 placings of 4 pairs of endings, and has a work of separation of 3.21 J/m² for this one", "CuSbS₂ ends, before relaxing and in one cell of its face, in CuS, S at 1.2 Å, Sb at 1.7 Å", "RuAl ends, before relaxing and in one cell of its face, in Ru, Al at 0.9 Å, Ru at 1.7 Å, Al at 2.6 Å"], "other_endings": ["in the same DFT with CuSbS₂ ending in Sb, S at 0.5 Å, CuS at 1.6 Å, which ranks 0.02 J/m² behind: electron barrier 0.91 eV, hole barrier 0.73 eV, dipole +0.30 eV and work of separation 2.97 J/m², with a bare ionisation energy of 5.10 eV for CuSbS₂ and Ru–S nearest across (its joined cell's furthest atom, of S, moved 1.61 Å; less sure, for a rearranged joined cell)", "in the same DFT with RuAl ending in Al, Ru at 0.9 Å, Al at 1.7 Å, Ru at 2.6 Å, which ranks 1.09 J/m² behind: electron barrier 0.43 eV, hole barrier 1.21 eV, dipole +0.02 eV and work of separation 1.96 J/m², with a bare work function of 4.67 eV for RuAl and Ru–S nearest across (its joined cell's furthest atom, of Cu, moved 1.87 Å; less sure, for a rearranged joined cell and the start of a reaction or of mixing)", "another pair of endings ties with the first, in this ranking or in the potential's alone, so its values could have come first"], "bonding": "shortest distance across 2.23 Å (Ru–S, the film's atom first); contacts within 1.17 times their covalent radii and 0.7 Å of both atoms' shortest: Ru–S 19.8 per nm² at 2.23–2.58 Å, Al–S 2.2 per nm² at 2.33 Å, Ru–Cu 17.6 per nm² at 2.56–2.90 Å, Ru–Sb 2.2 per nm² at 2.70 Å, Al–Cu 4.4 per nm² at 2.71–2.76 Å", "structure": {"cell_A": [[3.769, 6.042, 0.0], [-3.769, 6.042, 0.0], [0.0, 0.0, 53.76]], "symbols": "S Cu S Sb Sb S Cu S S Cu S Sb Sb S Cu S S Cu S Sb Sb S Cu S S Cu S Sb Sb S Cu S S Cu S Sb Sb S Cu S S Cu S Sb Sb S Cu S S Cu S Sb Sb S Cu S S Cu S Sb Sb S Cu S Al Ru Al Ru Al Ru Al Ru Al Ru Al Ru Al Ru Al Ru Al Ru Al Ru Al Ru Al Ru Al Ru Al Ru Al Ru Al Ru Al Ru Al Ru Al Ru Al Ru Al Ru", "substrate_atoms": 64, "positions_from_the_learned_potential_A": [[0.94, 2.34, 7.2], [0.94, 4.45, 7.87], [2.83, 5.47, 8.3], [-0.94, 7.85, 8.85], [0.94, 4.44, 10.83], [-2.83, 6.83, 11.29], [-0.94, 7.55, 12.35], [-0.94, 9.82, 12.44], [-0.94, 6.8, 14.51], [-0.94, 10.57, 14.59], [0.94, 3.77, 15.68], [-2.83, 7.41, 16.16], [2.83, 4.67, 17.99], [-0.94, 8.31, 18.48], [0.94, 1.52, 19.56], [0.94, 5.28, 19.65], [0.94, 2.26, 21.72], [0.94, 4.54, 21.8], [2.83, 5.29, 22.88], [-0.94, 7.69, 23.37], [0.94, 4.39, 25.2], [-2.83, 6.79, 25.69], [-0.94, 7.55, 26.77], [-0.94, 9.82, 26.86], [-0.94, 6.8, 28.92], [-0.94, 10.57, 29.01], [0.94, 3.66, 29.91], [-2.83, 7.27, 30.58], [2.78, 4.92, 32.78], [-0.79, 8.47, 33.1], [0.75, 1.95, 34.49], [0.84, 5.78, 34.91], [0.94, 8.39, 7.2], [0.94, 10.49, 7.87], [-0.94, 5.47, 8.3], [-0.94, 1.81, 8.85], [0.94, 10.48, 10.83], [0.94, 6.83, 11.29], [2.83, 7.55, 12.35], [-0.94, 3.78, 12.44], [2.83, 6.8, 14.51], [-0.94, 4.53, 14.59], [0.94, 9.82, 15.68], [0.94, 7.41, 16.16], [-0.94, 4.67, 17.99], [-0.94, 2.27, 18.48], [0.94, 7.56, 19.56], [-2.83, 5.28, 19.65], [0.94, 8.31, 21.72], [-2.83, 4.54, 21.8], [-0.94, 5.29, 22.88], [-0.94, 1.65, 23.37], [0.94, 10.43, 25.2], [0.94, 6.79, 25.69], [2.83, 7.55, 26.77], [-0.94, 3.78, 26.86], [2.83, 6.8, 28.92], [-0.94, 4.53, 29.01], [0.94, 9.89, 30.04], [0.96, 7.56, 30.56], [-0.02, 4.77, 32.03], [-0.84, 2.74, 33.19], [0.89, 9.31, 34.41], [-2.23, 5.77, 34.29], [1.73, 7.75, 46.56], [-0.71, 7.75, 45.85], [0.54, 1.7, 44.91], [1.83, 7.75, 44.07], [-0.68, 7.75, 43.22], [0.58, 1.7, 42.35], [1.85, 7.75, 41.49], [-0.65, 7.75, 40.63], [0.61, 1.72, 39.74], [1.88, 7.74, 38.89], [-0.63, 7.74, 38.03], [0.61, 1.73, 37.11], [1.99, 7.81, 36.33], [-0.63, 3.97, 35.34], [1.73, 3.72, 46.56], [-0.71, 3.72, 45.85], [0.54, 9.76, 44.91], [1.83, 3.72, 44.07], [-0.68, 3.72, 43.22], [0.58, 9.76, 42.35], [1.85, 3.72, 41.49], [-0.65, 3.71, 40.63], [0.6, 9.75, 39.73], [1.88, 3.73, 38.89], [-0.63, 3.72, 38.03], [0.6, 9.72, 37.08], [1.97, 3.65, 36.3], [3.09, 5.71, 35.32], [-2.04, 5.73, 46.56], [3.06, 5.73, 45.85], [0.54, 5.73, 44.91], [-1.94, 5.73, 44.07], [3.09, 5.73, 43.22], [0.58, 5.73, 42.35], [-1.92, 5.73, 41.49], [3.12, 5.73, 40.63], [0.63, 5.73, 39.8], [-1.88, 5.73, 38.97], [3.17, 5.73, 38.05], [0.67, 5.74, 37.13], [-1.93, 5.72, 36.59], [-0.67, 7.51, 35.32]], "relaxed_positions_A": [[0.94, 2.34, 7.2], [0.94, 4.45, 7.87], [2.83, 5.47, 8.3], [-0.94, 7.85, 8.85], [0.94, 4.44, 10.83], [-2.83, 6.83, 11.29], [-0.94, 7.55, 12.35], [-0.94, 9.82, 12.44], [-0.94, 6.8, 14.51], [-0.94, 10.57, 14.59], [0.94, 3.77, 15.68], [-2.83, 7.41, 16.16], [2.83, 4.67, 17.99], [-0.94, 8.31, 18.48], [0.94, 1.52, 19.56], [0.94, 5.28, 19.65], [0.94, 2.26, 21.72], [0.94, 4.54, 21.8], [2.83, 5.29, 22.88], [-0.94, 7.69, 23.37], [0.94, 4.39, 25.2], [-2.83, 6.79, 25.69], [-0.94, 7.55, 26.77], [-0.94, 9.82, 26.86], [-0.94, 6.8, 28.92], [-0.94, 10.57, 29.01], [0.94, 3.67, 29.96], [-2.84, 7.28, 30.59], [2.84, 4.93, 32.74], [-0.86, 8.46, 33.08], [0.76, 1.96, 34.45], [0.89, 5.74, 34.91], [0.94, 8.39, 7.2], [0.94, 10.49, 7.87], [-0.94, 5.47, 8.3], [-0.94, 1.81, 8.85], [0.94, 10.48, 10.83], [0.94, 6.83, 11.29], [2.83, 7.55, 12.35], [-0.94, 3.78, 12.44], [2.83, 6.8, 14.51], [-0.94, 4.53, 14.59], [0.94, 9.82, 15.68], [0.94, 7.41, 16.16], [-0.94, 4.67, 17.99], [-0.94, 2.27, 18.48], [0.94, 7.56, 19.56], [-2.83, 5.28, 19.65], [0.94, 8.31, 21.72], [-2.83, 4.54, 21.8], [-0.94, 5.29, 22.88], [-0.94, 1.65, 23.37], [0.94, 10.43, 25.2], [0.94, 6.79, 25.69], [2.83, 7.55, 26.77], [-0.94, 3.78, 26.86], [2.83, 6.8, 28.92], [-0.94, 4.53, 29.01], [0.94, 9.9, 30.04], [0.95, 7.58, 30.59], [-0.01, 4.78, 32.09], [-0.86, 2.7, 33.12], [0.82, 9.37, 34.42], [-2.16, 5.76, 34.3], [1.71, 7.73, 46.57], [-0.73, 7.73, 45.86], [0.53, 1.69, 44.93], [1.81, 7.73, 44.08], [-0.69, 7.73, 43.24], [0.57, 1.69, 42.36], [1.84, 7.73, 41.51], [-0.66, 7.73, 40.62], [0.6, 1.7, 39.74], [1.89, 7.73, 38.89], [-0.62, 7.72, 38.03], [0.6, 1.7, 37.1], [1.97, 7.81, 36.32], [-0.64, 3.95, 35.34], [1.71, 3.7, 46.57], [-0.73, 3.7, 45.86], [0.53, 9.74, 44.93], [1.81, 3.7, 44.08], [-0.69, 3.7, 43.24], [0.57, 9.74, 42.36], [1.84, 3.7, 41.51], [-0.66, 3.7, 40.62], [0.6, 9.73, 39.74], [1.88, 3.7, 38.89], [-0.62, 3.71, 38.03], [0.6, 9.72, 37.1], [1.96, 3.61, 36.3], [3.15, 5.69, 35.31], [-2.06, 5.72, 46.57], [3.04, 5.72, 45.86], [0.53, 5.72, 44.93], [-1.96, 5.72, 44.08], [3.08, 5.72, 43.24], [0.57, 5.72, 42.36], [-1.93, 5.72, 41.51], [3.12, 5.71, 40.63], [0.63, 5.72, 39.8], [-1.88, 5.72, 38.98], [3.17, 5.71, 38.07], [0.69, 5.72, 37.13], [-1.9, 5.71, 36.62], [-0.66, 7.48, 35.33]], "largest_force_eV_per_A": 0.016}, "notes_on_the_results": {"warnings": ["The joined cell has rearranged, moving an atom of Cu in CuSbS₂ by 1.9 Å, and another search could end elsewhere.", "The crystals have begun to react or mix, and the values include that. These atoms have lost at least half of their shortest bonds to their own crystal, and are bonded to the other: 1 S of CuSbS₂ (from Sb to Ru)."]}, "run_times": ["structure search with the learned potential PET-MAD and D3 (106 atoms): 189 s on 16 vCPUs (AMD EPYC).", "r²SCAN+rVV10 potentials and edges of a bulk crystal in our DFT code (16 atoms): 7 s on 16 vCPUs (AMD EPYC).", "HSE06 band edges of a bulk crystal in our DFT code (16 atoms): 11 s on 16 vCPUs (AMD EPYC).", "r²SCAN+rVV10 relaxation of a slab in our DFT code, 7 runs (42 to 106 atoms): 62 to 578 s each on 16 vCPUs (AMD EPYC, Intel Xeon).", "r²SCAN+rVV10 single point of a slab in our DFT code, 7 runs (42 to 106 atoms): 40 to 467 s each on 16 vCPUs (AMD EPYC, Intel Xeon)."]}